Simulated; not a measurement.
{"series": "Core-level shifts of the host's atoms around a guest on a site of Mo next to a vacancy of S in bulk 2H-MoS₂", "what_changes": "the guest and the charge, and with them at times the shape or the kind of site", "about": "These values are gathered from the members' own records, and the series may have further members that aren't given here. A pair of members is compared in the methods that have both. The methods disagree on it if two put it in opposite orders, each by more than any stated margin, and it's otherwise too close to tell if one is within that margin. Signs are counted likewise. A percentage is null where the mean size is within the margin. Agreement between methods doesn't show that they're right.", "quantities": [{"quantity": "the S 2p shift of any S that is bonded to H, or else of the defect's own S, or else of the one whose bonds it changes most, or if our count of bonds finds none, of the one within 5.5 Å that has the largest initial-state shift, against its own site in the perfect crystal (or, if it's on none, the mean of the sites), in eV", "methods_and_checks": ["Each is a ΔSCF shift in VASP, with a whole core hole, on r²SCAN's structure in a cell of 120 sites, and is positive for a higher binding energy. A small v is a vacancy. This method missed its lab check: r²SCAN's shifts of hosts' atoms were a mean 56% off those measured for the same bonds at surfaces, at interfaces and in films, mostly too large at charged defects and too small at neutral ones, and its shifts of guests were 89% off. That of Si–H in silicon had the wrong sign, and no metal's line was checked. In our tests on a few gas molecules, the frozen core of this PAW file for S made S 2p shifts about 6% larger than all-electron ΔSCF's in PySCF."], "members": [{"member": "Nb_Mo–v_S(-1)", "note": "The S is on or near a site of its own, 2.4 Å from the nearest part of the defect, and has 2 Mo at 2.37 Å and 1 Nb at 2.41 Å.", "r²SCAN": -0.72, "HSE06": -0.73, "PBEsol": -0.7}, {"member": "Re_Mo–v_S(+1)", "note": "The S is on or near a site of its own, 2.4 Å from the nearest part of the defect, and has 1 Re at 2.37 Å and 2 Mo at 2.40 to 2.41 Å. With the hole the lowest empty level lies only 0.18 eV in r²SCAN and 0.14 eV in PBEsol above the highest filled one, at this k-point. So some charge may have fallen towards that hole, or another final state may lie close by, and this shift is less sure.", "r²SCAN": 0.66, "HSE06": 0.71, "PBEsol": 0.64}, {"member": "Ta_Mo–v_S(-1)", "note": "The S is on or near a site of its own, 2.4 Å from the nearest part of the defect, and has 2 Mo at 2.38 Å and 1 Ta at 2.41 Å.", "r²SCAN": -0.68, "HSE06": -0.7, "PBEsol": -0.67}, {"member": "Ti_Mo–v_S(-2)", "note": "The S is on or near a site of its own, 2.4 Å from the nearest part of the defect, and has 1 Ti at 2.37 Å and 2 Mo at 2.37 Å.", "r²SCAN": -1.35, "HSE06": -1.39, "PBEsol": -1.31}, {"member": "W_Mo–v_S(0)", "note": "The S is on or near a site of its own, 2.4 Å from the nearest part of the defect, and has 1 W at 2.38 Å and 2 Mo at 2.41 to 2.42 Å.", "r²SCAN": 0.11, "HSE06": 0.12, "PBEsol": 0.1}], "agreement": {"margin": 0.1, "all methods": {"on_each_member's_sign": {"agree": 4, "disagree": 0, "too_close_to_tell": 1}, "on_each_pair's_order": {"agree": 9, "disagree": 0, "too_close_to_tell": 1}}, "HSE06 against r²SCAN": {"on_each_member's_sign": {"agree": 5, "disagree": 0}, "on_each_pair's_order": {"agree": 9, "disagree": 0, "too_close_to_tell": 1}, "mean_difference": -0.002, "mean_absolute_difference_as_percent_of_the_mean_size": 3.7, "mean_absolute_difference_in_changes_between_members_as_percent_of_their_mean_size": 4.3}, "PBEsol against r²SCAN": {"on_each_member's_sign": {"agree": 4, "disagree": 0, "too_close_to_tell": 1}, "on_each_pair's_order": {"agree": 9, "disagree": 0, "too_close_to_tell": 1}, "mean_difference": 0.008, "mean_absolute_difference_as_percent_of_the_mean_size": 2.8, "mean_absolute_difference_in_changes_between_members_as_percent_of_their_mean_size": 3.1}}}, {"quantity": "the Mo 3d shift of the defect's own Mo, or else of the one whose bonds it changes most, or if our count of bonds finds none, of the one within 5.5 Å that has the largest initial-state shift, against its own site in the perfect crystal (or, if it's on none, the mean of the sites), in eV", "methods_and_checks": ["Each is a ΔSCF shift in VASP, with a whole core hole, on r²SCAN's structure in a cell of 120 sites, and is positive for a higher binding energy. A small v is a vacancy. This method missed its lab check: r²SCAN's shifts of hosts' atoms were a mean 56% off those measured for the same bonds at surfaces, at interfaces and in films, mostly too large at charged defects and too small at neutral ones, and its shifts of guests were 89% off. That of Si–H in silicon had the wrong sign, and no metal's line was checked. In our test on one pair of gas molecules, the frozen core of this PAW file for Mo made the Mo 3d shift 7% larger than all-electron ΔSCF's in PySCF."], "members": [{"member": "Nb_Mo–v_S(-1)", "note": "The Mo is on or near a site of its own, 2.4 Å from the nearest part of the defect, and has 5 S at 2.37 to 2.40 Å.", "r²SCAN": -0.69, "HSE06": -0.7, "PBEsol": -0.66}, {"member": "Ta_Mo–v_S(-1)", "note": "The Mo is on or near a site of its own, 2.4 Å from the nearest part of the defect, and has 5 S at 2.38 to 2.40 Å.", "r²SCAN": -0.69, "HSE06": -0.7, "PBEsol": -0.66}, {"member": "Ti_Mo–v_S(-2)", "note": "The Mo is on or near a site of its own, 2.4 Å from the nearest part of the defect, and has 5 S at 2.37 to 2.40 Å.", "r²SCAN": -1.24, "HSE06": -1.29, "PBEsol": -1.18}, {"member": "Ti_Mo–v_S(0)", "note": "The Mo is on or near a site of its own, 2.5 Å from the nearest part of the defect, and has 5 S at 2.32 to 2.39 Å. In the search for starts, another spin was too close to this closed shell to tell which is lower. In r²SCAN a triplet of Ti_Mo–v_S(0) lies 0.06 eV above the closed shell, at its structure, so the closed shell may not be the ground state.", "r²SCAN": -0.48, "HSE06": -0.37, "PBEsol": -0.46}, {"member": "W_Mo–v_S(0)", "note": "The Mo is on or near a site of its own, 2.4 Å from the nearest part of the defect, and has 5 S at 2.37 to 2.39 Å and 1 W at 3.06 Å.", "r²SCAN": -0.14, "HSE06": -0.11, "PBEsol": -0.14}], "agreement": {"margin": 0.1, "all methods": {"on_each_member's_sign": {"agree": 5, "disagree": 0}, "on_each_pair's_order": {"agree": 9, "disagree": 0, "too_close_to_tell": 1}}, "HSE06 against r²SCAN": {"on_each_member's_sign": {"agree": 5, "disagree": 0}, "on_each_pair's_order": {"agree": 9, "disagree": 0, "too_close_to_tell": 1}, "mean_difference": 0.014, "mean_absolute_difference_as_percent_of_the_mean_size": 6.5, "mean_absolute_difference_in_changes_between_members_as_percent_of_their_mean_size": 14.9}, "PBEsol against r²SCAN": {"on_each_member's_sign": {"agree": 5, "disagree": 0}, "on_each_pair's_order": {"agree": 9, "disagree": 0, "too_close_to_tell": 1}, "mean_difference": 0.028, "mean_absolute_difference_as_percent_of_the_mean_size": 4.3, "mean_absolute_difference_in_changes_between_members_as_percent_of_their_mean_size": 5.4}}}]}